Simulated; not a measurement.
{"material": "Fm-3m Rh(111) on P-3m1 SrMg₂N₂(0001)", "family": "metals on semiconductors and insulators", "design": {"substrate": "SrMg2N2", "film": "Rh", "fit": 1}, "method": "One abrupt interface between two stoichiometric slabs in vacuum, at 0 K, with the film strained to the substrate. Indices are on the axes of each space group's standard setting. Each crystal was relaxed beforehand in r²SCAN+rVV10 in VASP. The learned potential PET-MAD ranked its faces and endings, and with D3 chose the arrangement, and but for magnetic metals and some other magnets set the film's thinning and inner displacements and each slab's far face, which DFT holds as they are. r²SCAN+rVV10 in our DFT code (PAW, 480 eV, dipole correction) relaxed up to 6 Å on each side of the interface, and the same atoms of each slab alone, for up to three pairs of endings. The values are those of the pair with the highest work of separation less the cost of its two cuts, which is the potential's less what the bare slabs gain in DFT. Band edges are those of the unstrained bulk crystals in HSE06, plus any spin–orbit shift from r²SCAN in VASP, lined up by the atoms' potentials in each slab's middle, and followed to the interface along any field there.", "check_against_measurements": {"summary": "The barriers were compared with published measurements on 249 pairs, whatever face was measured and with a pair's two barriers related by its measured gap, and were 0.45 eV off for electrons and 0.53 for holes (root mean square), with the largest misses on wide gaps. Their differences between two substrates under one metal beat predicting none, though for electrons only narrowly without the gaps of over 5 eV, but those between two metals on one substrate didn't: they were 0.44 eV off against 0.38, though 70% of those measured at 0.2 eV or more had the right sign. The works were compared with those of 62 pairs, mostly from liquid drops on ceramics or glass and then raised by 28% (the median by which the solid metals' calculated surface energies exceed their liquids' measured surface tensions), and were 0.76 J/m² too high on average, most of all on nitrides, SiC and diamond, and their differences were worse than predicting none (1.04 against 0.54 J/m²). The dipole is unchecked. Where two metals' barriers were calculated to differ by 0.65 eV or more, the measured difference was typically a third of that, so a ranking of metals is the calculation's, and may not hold in real contacts. The 25 electron barriers that were calculated at 0.6 eV or less, with 1.5 eV or more for holes, were 0.5 eV too low on average. About a fifth of the library was added after this comparison: most of its magnets, ordered alloys and semimetals, every crystal of over 24 atoms, and those with Pr, Nd or a noble gas. Eleven electron barriers with those metals, seven of them Cr's, were then 0.77 eV off, or 0.43 without Cr on BN, which was 2.2 eV too low. Three more were stopped unfinished.", "properties": {"electron barrier": {"bar": "missed, with an error in a change of substrate of 0.63 eV, against a bar of 0.40 and 1.31 for predicting no change", "least_change_taken_as_resolved": "0.65 eV"}, "hole barrier": {"bar": "missed, with an error in a change of substrate of 0.80 eV, against a bar of 0.40 and 1.71 for predicting no change", "least_change_taken_as_resolved": "0.8 eV"}}, "failed": {"a barrier's change between two metals on one substrate": "an error of 0.44 eV, against a bar of 0.40 and 0.38 for predicting no change", "work of separation": "an error in a change of 1.04 J/m², against a bar of 0.45 and 0.54 for predicting no change"}}, "known_limit": "Against measurements of liquid metals on crystals with a gap, this method's works of separation did worse than predicting no change. They are those of ideal, clean faces, and can be many times the measured ones, above all on diamond, SiC and nitrides.", "warnings": ["Nothing tests how far the two crystals would react in time, or whether this interface could be grown. Other faces, endings or oxygen contents can give very different values."], "substrate": {"formula": "SrMg2N2", "space_group": "P-3m1", "lattice_lengths_A": [3.603, 3.603, 6.334], "face": "(0001)", "cells_in_the_ending": 1, "outer_planes_before_relaxing": "Mg, N at 0.6 Å, Sr at 2.3 Å", "on_the_relaxed_bare_face": "each element's outermost atom lies at a depth of 0.0 Å for Mg, 0.6 Å for N and 2.3 Å for Sr", "hse06_gap_eV": 2.95, "r2scan_rvv10_gap_without_spin_orbit_coupling_eV": 2.42, "spin_orbit_coupling_included": true, "bare_ionisation_energy_eV": 3.93, "bare_electron_affinity_eV": 0.99}, "film": {"formula": "Rh", "space_group": "Fm-3m", "lattice_lengths_A": [3.795, 3.795, 3.795], "face": "(111)", "cells_in_the_ending": 1, "outer_planes_before_relaxing": "Rh, Rh at 2.2 Å", "note": "The lattice lengths are the unstrained crystal's, and the bare levels the strained film's.", "bare_work_function_eV": 5.18}, "fit": "7 cells of Rh(111) on 4 of SrMg₂N₂(0001), with [12-3] along [11-20], in 45.0 Å² and 102 atoms; the film is strained by +1.5% and +1.5% in the plane and −0.6% along its normal", "values": {"electron_barrier_eV": 2.07, "hole_barrier_eV": 0.88, "work_of_separation_J_per_m2": 1.71, "shortest_distance_across_A": 2.1, "interface_dipole_eV": 2.12}, "standard_errors": {}, "definitions": {"electron_barrier_eV": "The substrate's conduction edge less the Fermi level.", "hole_barrier_eV": "The Fermi level less the substrate's valence edge.", "work_of_separation_J_per_m2": "The energy to part the interface into two relaxed slabs, with the film still strained.", "shortest_distance_across_A": "The shortest distance between an atom of the substrate and one of the film.", "interface_dipole_eV": "How far joining raises the film's levels against the substrate's, from where a common vacuum level puts them."}, "search": ["the learned potential PET-MAD, with D3's dispersion, relaxed 32 placings, and has a work of separation of 2.07 J/m² for this one", "SrMg₂N₂ ends, before relaxing and in one cell of its face, in Mg, N at 0.6 Å, Sr at 2.3 Å"], "other_endings": [], "bonding": "shortest distance across 2.10 Å (Rh–N, the film's atom first); contacts within 1.17 times their covalent radii and 0.7 Å of both atoms' shortest: Rh–N 2.2 per nm² at 2.10 Å, Rh–Mg 20.0 per nm² at 2.57–3.17 Å", "structure": {"cell_A": [[7.205, 0.0, 0.0], [-3.603, 6.24, 0.0], [0.0, 0.0, 44.8]], "symbols": "Mg N Sr N Mg Mg N Sr N Mg Mg N Sr N Mg Mg N Sr N Mg Mg N Sr N Mg Mg N Sr N Mg Mg N Sr N Mg Mg N Sr N Mg Mg N Sr N Mg Mg N Sr N Mg Mg N Sr N Mg Mg N Sr N Mg Rh Rh Rh Rh Rh Rh Rh Rh Rh Rh Rh Rh Rh Rh Rh Rh Rh Rh Rh Rh Rh Rh Rh Rh Rh Rh Rh Rh Rh Rh Rh Rh Rh Rh Rh Rh Rh Rh Rh Rh Rh Rh", "substrate_atoms": 60, "positions_from_the_learned_potential_A": [[1.8, 1.04, 7.13], [-0.0, 2.08, 7.71], [0.01, 0.01, 9.48], [1.8, 1.04, 11.27], [-0.0, 2.08, 11.82], [1.8, 1.04, 13.48], [-0.0, 2.08, 14.04], [0.0, 0.0, 15.82], [1.8, 1.04, 17.59], [-0.0, 2.08, 18.16], [1.8, 1.04, 19.81], [0.01, 2.08, 20.34], [3.6, 6.23, 22.19], [1.79, 1.03, 24.27], [-0.14, 2.1, 24.56], [-0.0, 4.16, 7.13], [-1.8, 5.2, 7.71], [-1.79, 3.13, 9.48], [0.0, 4.16, 11.27], [-1.8, 5.2, 11.82], [-0.0, 4.16, 13.48], [-1.8, 5.2, 14.04], [-1.8, 3.12, 15.82], [-0.0, 4.16, 17.59], [-1.8, 5.2, 18.16], [0.0, 4.16, 19.82], [-1.8, 5.21, 20.35], [5.4, 3.12, 22.11], [0.0, 4.15, 23.74], [-1.74, 5.07, 24.57], [5.4, 1.04, 7.13], [3.6, 2.08, 7.71], [3.61, 0.01, 9.48], [5.41, 1.04, 11.27], [3.6, 2.08, 11.82], [5.4, 1.04, 13.48], [3.6, 2.08, 14.04], [3.6, 0.0, 15.82], [5.4, 1.04, 17.59], [3.6, 2.08, 18.16], [5.41, 1.03, 19.82], [3.59, 2.07, 20.35], [0.01, 6.24, 22.18], [5.39, 1.04, 23.74], [3.68, 2.18, 24.57], [3.6, 4.16, 7.13], [1.8, 5.2, 7.71], [1.81, 3.13, 9.48], [3.6, 4.16, 11.27], [1.8, 5.2, 11.82], [3.6, 4.16, 13.48], [1.8, 5.2, 14.04], [1.8, 3.12, 15.82], [3.6, 4.16, 17.59], [1.8, 5.2, 18.16], [3.6, 4.16, 19.82], [1.8, 5.2, 20.37], [1.79, 3.13, 22.17], [3.61, 4.16, 23.74], [1.8, 5.19, 24.58], [2.74, 2.23, 37.67], [3.25, 0.74, 35.56], [4.28, 1.93, 33.41], [2.73, 2.21, 31.22], [3.22, 0.72, 29.04], [4.32, 1.93, 27.04], [0.68, 4.01, 37.67], [1.19, 2.52, 35.56], [2.23, 3.72, 33.41], [0.68, 4.02, 31.22], [1.22, 2.51, 29.04], [2.24, 3.67, 26.93], [0.17, 1.33, 37.67], [-2.92, 6.09, 35.56], [1.71, 1.04, 33.41], [0.18, 1.34, 31.23], [-2.92, 6.12, 29.04], [1.74, 1.03, 26.36], [-1.38, 5.79, 37.67], [-0.86, 4.31, 35.56], [0.17, 5.5, 33.41], [-1.39, 5.81, 31.22], [-0.88, 4.35, 29.1], [0.14, 5.51, 26.92], [5.31, 3.12, 37.67], [5.83, 1.63, 35.56], [-0.35, 2.82, 33.41], [5.31, 3.12, 31.22], [5.87, 1.62, 29.11], [-0.37, 2.85, 27.03], [4.8, 0.44, 37.67], [1.71, 5.2, 35.56], [6.34, 0.15, 33.41], [4.81, 0.44, 31.22], [1.71, 5.2, 29.04], [6.39, 0.19, 26.92], [3.25, 4.9, 37.67], [3.77, 3.41, 35.56], [-2.41, 4.61, 33.41], [3.25, 4.9, 31.22], [3.74, 3.39, 29.11], [-2.43, 4.58, 27.02]], "relaxed_positions_A": [[1.8, 1.04, 7.13], [-0.0, 2.08, 7.71], [0.01, 0.01, 9.48], [1.8, 1.04, 11.27], [0.0, 2.08, 11.82], [1.8, 1.04, 13.48], [0.0, 2.08, 14.04], [0.0, 0.0, 15.82], [1.8, 1.04, 17.59], [0.0, 2.08, 18.16], [1.8, 1.04, 19.81], [0.01, 2.08, 20.36], [3.59, 6.23, 22.17], [1.78, 1.04, 24.34], [-0.14, 2.12, 24.57], [-0.0, 4.16, 7.13], [-1.8, 5.2, 7.71], [-1.79, 3.13, 9.48], [0.0, 4.16, 11.27], [-1.8, 5.2, 11.82], [0.0, 4.16, 13.48], [-1.8, 5.2, 14.04], [-1.8, 3.12, 15.82], [0.0, 4.16, 17.59], [-1.8, 5.2, 18.16], [0.0, 4.16, 19.82], [-1.8, 5.21, 20.36], [5.4, 3.12, 22.1], [-0.01, 4.16, 23.73], [-1.76, 5.07, 24.57], [5.4, 1.04, 7.13], [3.6, 2.08, 7.71], [3.61, 0.01, 9.48], [5.41, 1.04, 11.27], [3.6, 2.08, 11.82], [5.4, 1.04, 13.48], [3.6, 2.08, 14.04], [3.6, 0.0, 15.82], [5.4, 1.04, 17.59], [3.6, 2.08, 18.16], [5.4, 1.04, 19.82], [3.59, 2.07, 20.36], [0.01, 6.24, 22.16], [5.39, 1.04, 23.74], [3.69, 2.17, 24.57], [3.6, 4.16, 7.13], [1.8, 5.2, 7.71], [1.81, 3.13, 9.48], [3.6, 4.16, 11.27], [1.8, 5.2, 11.82], [3.6, 4.16, 13.48], [1.8, 5.2, 14.04], [1.8, 3.12, 15.82], [3.6, 4.16, 17.59], [1.8, 5.2, 18.16], [3.6, 4.16, 19.82], [1.8, 5.2, 20.39], [1.79, 3.14, 22.16], [3.6, 4.16, 23.74], [1.79, 5.19, 24.56], [2.75, 2.23, 37.71], [3.26, 0.74, 35.59], [4.29, 1.94, 33.44], [2.75, 2.21, 31.26], [3.23, 0.72, 29.07], [4.31, 1.93, 27.05], [0.69, 4.01, 37.71], [1.2, 2.52, 35.59], [2.23, 3.72, 33.44], [0.69, 4.02, 31.25], [1.24, 2.51, 29.07], [2.24, 3.7, 26.95], [0.17, 1.34, 37.71], [-2.92, 6.09, 35.59], [1.72, 1.04, 33.44], [0.19, 1.34, 31.26], [-2.91, 6.13, 29.07], [1.74, 1.04, 26.44], [-1.37, 5.79, 37.71], [-0.86, 4.31, 35.59], [0.17, 5.5, 33.44], [-1.38, 5.8, 31.26], [-0.87, 4.33, 29.13], [0.16, 5.49, 26.95], [5.32, 3.12, 37.71], [5.83, 1.63, 35.59], [-0.34, 2.83, 33.44], [5.32, 3.12, 31.26], [5.86, 1.64, 29.14], [-0.36, 2.84, 27.04], [4.81, 0.44, 37.71], [1.72, 5.2, 35.59], [6.35, 0.15, 33.44], [4.82, 0.44, 31.25], [1.72, 5.2, 29.08], [6.36, 0.18, 26.94], [3.26, 4.9, 37.71], [3.77, 3.42, 35.59], [-2.4, 4.61, 33.44], [3.26, 4.9, 31.25], [3.76, 3.4, 29.14], [-2.41, 4.58, 27.03]], "largest_force_eV_per_A": 0.059}, "run_times": ["structure search with the learned potential PET-MAD and D3 (102 atoms): 92 s on 16 vCPUs (Intel Xeon).", "r²SCAN+rVV10 potentials and edges of a bulk crystal in our DFT code (5 atoms): 6 s on 16 vCPUs (AMD EPYC).", "HSE06 band edges of a bulk crystal in our DFT code (5 atoms): 9 s on 16 vCPUs (Intel Xeon).", "r²SCAN+rVV10 relaxation of a slab in our DFT code, 3 runs (42 to 102 atoms): 27 to 792 s each on 16 vCPUs (AMD EPYC).", "r²SCAN+rVV10 single point of a slab in our DFT code, 3 runs (42 to 102 atoms): 37 to 380 s each on 16 vCPUs (AMD EPYC)."]}